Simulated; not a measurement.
{"material": "Pnma Sb₂S₃(100) on P-4m2 InGaP₂(100) [zincblende (110)]", "family": "junctions of semiconductors and insulators", "design": {"substrate": "InGaP2", "film": "Sb2S3", "fit": 1}, "method": "One abrupt interface between two stoichiometric slabs in vacuum, at 0 K, with the film strained to the substrate. Indices are on the axes of each space group's standard setting. Each crystal was relaxed beforehand in r²SCAN+rVV10 in VASP. The learned potential PET-MAD ranked its faces and endings, and with D3 chose the arrangement, and but for magnetic metals and some other magnets set the film's thinning and inner displacements and each slab's far face, which DFT holds as they are. r²SCAN+rVV10 in our DFT code (PAW, 480 eV, dipole correction) relaxed up to 6 Å on each side of the interface, and the same atoms of each slab alone, for up to three pairs of endings. The values are those of the pair with the highest work of separation less the cost of its two cuts, which is the potential's less what the bare slabs gain in DFT. Band edges are those of the unstrained bulk crystals in HSE06, plus any spin–orbit shift from r²SCAN in VASP, lined up by the atoms' potentials in each slab's middle, and followed to the interface along any field there.", "check_against_measurements": {"summary": "The valence offsets were compared with published measurements on 103 pairs, whatever face was measured, and the conduction offsets on 40, many of them derived from measured gaps. They were 0.91 and 0.93 eV off (root mean square). Half of the valence offsets were within 0.38 eV, but 19 missed by over 1 eV, and the worst by 3.9 eV. Sorted afterwards, those with a face that is said to be made neutral by a partly filled plane, or with a warning of a field, did no better than predicting no change, and those with a gap of over 6 eV were about 1.2 eV off. The work and the dipole are unchecked. About a fifth of the library was added after this comparison: most of its magnets, ordered alloys and semimetals, every crystal of over 24 atoms, and those with Pr, Nd or a noble gas.", "properties": {"valence offset": {"bar": "missed, with a mean error in a change of 0.92 eV, against a bar of 0.35 and 1.76 for predicting no change", "least_change_taken_as_resolved": "0.95 eV"}, "conduction offset": {"bar": "missed, with a mean error in a change of 0.70 eV, against a bar of 0.35 and 1.42 for predicting no change", "least_change_taken_as_resolved": "0.95 eV"}}}, "warnings": ["Under this face, InGaP₂'s ordered cell has planes with unlike shares of In and Ga, where a random alloy's are alike. So its bare levels and the values belong to this ordering and ending, and needn't be the alloy's.", "InGaP₂ is a small ordered cell, which stands for a crystal whose mixed atoms are usually disordered. Its gap and band edges may differ from a random one's by a few tenths of an eV.", "Nothing tests how far the two crystals would react in time, or whether this interface could be grown. Other faces, endings or oxygen contents can give very different values."], "substrate": {"formula": "InGaP2", "space_group": "P-4m2", "lattice_lengths_A": [3.985, 3.985, 5.709], "face": "(100)", "cells_in_the_ending": 1, "outer_planes_before_relaxing": "InP, GaP at 2.0 Å", "on_the_relaxed_bare_face": "each element's outermost atom lies at a depth of 0.0 Å for P, 0.6 Å for In and 2.1 Å for Ga", "hse06_gap_eV": 1.78, "r2scan_rvv10_gap_without_spin_orbit_coupling_eV": 1.39, "spin_orbit_coupling_included": true, "bare_ionisation_energy_eV": 5.42, "bare_electron_affinity_eV": 3.64}, "film": {"formula": "Sb2S3", "space_group": "Pnma", "lattice_lengths_A": [11.443, 3.839, 11.22], "face": "(100)", "cells_in_the_ending": 1, "outer_planes_before_relaxing": "S, SbS at 0.8 Å, SbS at 1.9 Å, SbS at 2.8 Å", "on_the_relaxed_bare_face": "each element's outermost atom lies at a depth of 0.0 Å for S and 0.6 Å for Sb", "note": "The lattice lengths are the unstrained crystal's, and the bare levels the strained film's.", "hse06_gap_eV": 1.78, "r2scan_rvv10_gap_without_spin_orbit_coupling_eV": 1.47, "spin_orbit_coupling_included": true, "bare_ionisation_energy_eV": 5.84, "bare_electron_affinity_eV": 4.06}, "fit": "1 cell of Sb₂S₃(100) on 2 of InGaP₂(100), with [010] along [010], in 45.5 Å² and 88 atoms; the film is strained by +3.8% and +1.8% in the plane and −1.9% along its normal", "values": {"valence_offset_eV": -0.83, "conduction_offset_eV": -0.83, "work_of_separation_J_per_m2": 0.39, "shortest_distance_across_A": 2.73, "interface_dipole_eV": -0.41, "alignment": "staggered (type II), with the lower conduction edge in Sb₂S₃ and the higher valence edge in InGaP₂"}, "standard_errors": {}, "definitions": {"valence_offset_eV": "The film's valence edge less the substrate's.", "conduction_offset_eV": "The film's conduction edge less the substrate's.", "work_of_separation_J_per_m2": "The energy to part the interface into two relaxed slabs, with the film still strained.", "shortest_distance_across_A": "The shortest distance between an atom of the substrate and one of the film.", "interface_dipole_eV": "How far joining raises the film's levels against the substrate's, from where a common vacuum level puts them."}, "search": ["the learned potential PET-MAD, with D3's dispersion, relaxed 32 placings of 2 pairs of endings, and has a work of separation of 0.39 J/m² for this one", "InGaP₂ ends, before relaxing and in one cell of its face, in InP, GaP at 2.0 Å", "Sb₂S₃ ends, before relaxing and in one cell of its face, in S, SbS at 0.8 Å, SbS at 1.9 Å, SbS at 2.8 Å", "InGaP₂'s indices are on its ordered cell's axes, and its (100) is the (110) face of its parent zincblende"], "other_endings": ["in the same DFT with InGaP₂ ending in GaP, InP at 2.0 Å, which ranks 0.15 J/m² behind: valence offset −0.25 eV, conduction offset −0.24 eV, dipole −0.17 eV and work of separation 0.24 J/m², with a bare ionisation energy of 5.76 eV for InGaP₂ and S–P nearest across (its joined cell's furthest atom, of S, moved 1.31 Å; less sure, for next to no gap in the joined cell and a rearranged joined cell)"], "bonding": "shortest distance across 2.73 Å (S–In, the film's atom first); contacts within 1.17 times their covalent radii and 0.7 Å of both atoms' shortest: S–In 2.2 per nm² at 2.73 Å", "structure": {"cell_A": [[3.985, 0.0, 0.0], [0.0, 11.418, 0.0], [0.0, 0.0, 60.48]], "symbols": "Ga P In P Ga P In P Ga P In P Ga P In P Ga P In P Ga P In P Ga P In P Ga P In P Ga P In P Ga P In P Ga P In P Ga P In P S Sb S S Sb Sb S S Sb S S Sb S S Sb Sb S S Sb S S Sb S S Sb Sb S S Sb S S Sb S S Sb Sb S S Sb S", "substrate_atoms": 48, "positions_from_the_learned_potential_A": [[1.99, 2.5, 7.98], [3.98, 1.45, 7.29], [0.0, 0.02, 9.43], [1.99, 4.18, 9.6], [1.99, 2.84, 11.58], [0.0, 1.52, 11.51], [0.0, 0.0, 13.53], [1.99, 4.16, 13.53], [1.99, 2.85, 15.53], [0.0, 1.55, 15.53], [0.0, 0.0, 17.52], [1.99, 4.16, 17.52], [1.99, 2.85, 19.51], [0.0, 1.55, 19.51], [0.0, 0.0, 21.5], [1.99, 4.16, 21.5], [1.99, 2.85, 23.5], [0.0, 1.55, 23.5], [3.98, 0.04, 25.54], [1.99, 4.11, 25.51], [1.99, 2.8, 27.55], [3.98, 1.5, 27.63], [3.98, 11.07, 29.44], [1.99, 4.1, 29.58], [1.99, 8.21, 7.98], [3.98, 7.16, 7.29], [0.0, 5.73, 9.43], [1.99, 9.89, 9.6], [1.99, 8.55, 11.58], [0.0, 7.23, 11.51], [0.0, 5.71, 13.53], [1.99, 9.87, 13.53], [1.99, 8.56, 15.53], [0.0, 7.26, 15.53], [0.0, 5.71, 17.52], [1.99, 9.87, 17.52], [1.99, 8.56, 19.51], [0.0, 7.26, 19.51], [0.0, 5.71, 21.5], [1.99, 9.87, 21.5], [1.99, 8.56, 23.5], [0.0, 7.26, 23.5], [3.98, 5.67, 25.45], [1.99, 9.9, 25.44], [1.99, 8.65, 27.45], [3.98, 7.31, 27.39], [3.98, 5.48, 29.04], [1.99, 9.58, 29.56], [2.07, 6.95, 53.19], [0.08, 8.59, 52.56], [0.08, 4.11, 52.45], [2.07, 10.47, 51.51], [2.07, 5.19, 51.31], [0.08, 1.29, 50.65], [0.08, 7.76, 50.28], [2.07, 2.58, 49.65], [2.07, 9.49, 49.27], [0.08, 11.24, 48.64], [2.07, 5.44, 47.6], [0.07, 3.72, 46.99], [0.08, 8.25, 46.69], [2.07, 1.95, 45.94], [2.07, 7.03, 45.65], [0.08, 11.06, 45.0], [0.08, 4.68, 44.74], [2.07, 9.83, 43.96], [2.06, 2.91, 43.68], [0.08, 1.21, 43.03], [2.07, 6.9, 41.98], [0.08, 8.62, 41.38], [0.08, 4.1, 41.08], [2.07, 10.39, 40.32], [2.07, 5.32, 40.02], [0.08, 1.28, 39.38], [0.08, 7.67, 39.12], [2.07, 2.51, 38.34], [2.07, 9.44, 38.06], [0.08, 11.15, 37.41], [1.98, 5.32, 36.26], [3.85, 3.55, 35.67], [0.03, 8.13, 35.43], [2.0, 1.8, 34.72], [2.02, 6.93, 34.35], [0.0, 10.75, 33.9], [3.97, 4.48, 33.35], [2.0, 9.62, 32.82], [1.99, 2.74, 32.42], [3.98, 0.96, 31.81]], "relaxed_positions_A": [[1.99, 2.5, 7.98], [3.98, 1.45, 7.29], [0.0, 0.02, 9.43], [1.99, 4.18, 9.6], [1.99, 2.84, 11.58], [0.0, 1.52, 11.51], [0.0, 0.0, 13.53], [1.99, 4.16, 13.53], [1.99, 2.85, 15.53], [0.0, 1.55, 15.53], [0.0, 0.0, 17.52], [1.99, 4.16, 17.52], [1.99, 2.85, 19.51], [0.0, 1.55, 19.51], [0.0, 0.0, 21.5], [1.99, 4.16, 21.5], [1.99, 2.85, 23.5], [0.0, 1.55, 23.5], [3.98, 0.04, 25.53], [1.99, 4.11, 25.52], [1.99, 2.81, 27.54], [3.98, 1.5, 27.62], [3.99, 11.06, 29.39], [1.99, 4.09, 29.59], [1.99, 8.21, 7.98], [3.98, 7.16, 7.29], [0.0, 5.73, 9.43], [1.99, 9.89, 9.6], [1.99, 8.55, 11.58], [0.0, 7.23, 11.51], [0.0, 5.71, 13.53], [1.99, 9.87, 13.53], [1.99, 8.56, 15.53], [0.0, 7.26, 15.53], [0.0, 5.71, 17.52], [1.99, 9.87, 17.52], [1.99, 8.56, 19.51], [0.0, 7.26, 19.51], [0.0, 5.71, 21.5], [1.99, 9.87, 21.5], [1.99, 8.56, 23.5], [0.0, 7.26, 23.5], [3.98, 5.67, 25.46], [1.99, 9.9, 25.45], [1.99, 8.64, 27.46], [3.98, 7.31, 27.41], [3.99, 5.48, 29.07], [1.99, 9.58, 29.58], [2.1, 6.92, 53.17], [0.1, 8.56, 52.54], [0.1, 4.08, 52.42], [2.09, 10.44, 51.49], [2.1, 5.16, 51.28], [0.1, 1.26, 50.63], [0.11, 7.73, 50.25], [2.09, 2.55, 49.63], [2.09, 9.46, 49.25], [0.1, 11.21, 48.62], [2.09, 5.41, 47.58], [0.1, 3.69, 46.97], [0.1, 8.22, 46.67], [2.1, 1.92, 45.91], [2.09, 7.0, 45.62], [0.1, 11.03, 44.98], [0.1, 4.65, 44.71], [2.1, 9.8, 43.93], [2.09, 2.88, 43.65], [0.1, 1.18, 43.01], [2.1, 6.87, 41.96], [0.11, 8.59, 41.36], [0.11, 4.07, 41.06], [2.1, 10.36, 40.3], [2.1, 5.29, 40.0], [0.1, 1.25, 39.36], [0.11, 7.64, 39.1], [2.1, 2.48, 38.32], [2.1, 9.41, 38.04], [0.1, 11.12, 37.38], [1.98, 5.35, 36.28], [3.78, 3.56, 35.66], [0.03, 8.16, 35.44], [2.0, 1.81, 34.73], [2.02, 6.96, 34.36], [-0.01, 10.85, 33.85], [3.96, 4.51, 33.36], [2.0, 9.63, 32.85], [1.98, 2.78, 32.38], [3.98, 0.99, 31.77]], "largest_force_eV_per_A": 0.02}, "run_times": ["structure search with the learned potential PET-MAD and D3 (88 atoms): 163 s on 16 vCPUs (AMD EPYC).", "r²SCAN+rVV10 potentials and edges of a bulk crystal in our DFT code, 2 runs (4 to 20 atoms): 5 to 6 s each on 16 vCPUs (AMD EPYC).", "HSE06 band edges of a bulk crystal in our DFT code, 2 runs (4 to 20 atoms): 8 to 18 s each on 16 vCPUs (AMD EPYC).", "r²SCAN+rVV10 relaxation of a slab in our DFT code, 5 runs (40 to 88 atoms): 58 to 273 s each on 16 vCPUs (Intel Xeon).", "r²SCAN+rVV10 single point of a slab in our DFT code, 5 runs (40 to 88 atoms): 23 to 103 s each on 16 vCPUs (AMD EPYC, Intel Xeon)."]}